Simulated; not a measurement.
{"series": "Adsorption of CH4 on monoclinic ZrO₂(001)", "what_changes": "how the surface is ended", "about": "These values are gathered from the members' own records, and the series may have further members that aren't given here. A pair of members is compared in the methods that have both. The methods disagree on it if two put it in opposite orders, each by more than any stated margin, and it's otherwise too close to tell if one is within that margin. Signs are counted likewise. A percentage is null where the mean size is within the margin. Agreement between methods doesn't show that they're right.", "quantities": [{"quantity": "adsorption energy, in eV", "methods_and_checks": ["Plane-wave PAW DFT, with one adsorbate in a periodic slab's cell. A learned potential proposed the poses, r²SCAN+rVV10 relaxed the best, and the other functionals took its lowest structure, which they relaxed again on metals and left as it was elsewhere, so another form may be lower in them. Each value is for the lowest structure found in which the adsorbate stays whole, counted from the clean slab and the free adsorbate, and is negative for binding. A member that reacted in every start, or in effect in its lowest structure, is missing. Reactions weren't searched for and no barrier was calculated, so a member with no remark on a lower product may be only metastable too. Members can also differ in their cell, as each one's coverage shows, and unlike surfaces in their slab's thickness and in how fully they're ended."], "members": [{"member": "bare monoclinic ZrO₂(001)", "note": "0.9 per nm²; H partly bonded to the surface's Zr at 2.63 Å; counted from a metastable form of the clean slab", "r²SCAN+rVV10": -0.27, "rev-vdW-DF2": -0.17, "RPBE-D3": -0.17, "HSE06-D3": -0.28, "ωB97M-V": -0.28}, {"member": "fluorinated monoclinic ZrO₂(001), with 7.5 bridging F per nm²", "note": "0.9 per nm²; C partly bonded to the surface's Zr at 3.10 Å; its class is unchecked against measurements", "r²SCAN+rVV10": -0.28, "rev-vdW-DF2": -0.2, "RPBE-D3": -0.21, "HSE06-D3": -0.28, "ωB97M-V": -0.29}, {"member": "hydroxylated monoclinic ZrO₂(001), with 7.5 bridging OH per nm²", "note": "0.9 per nm²; no bond to the surface; its class is unchecked against measurements", "r²SCAN+rVV10": -0.23, "rev-vdW-DF2": -0.18, "RPBE-D3": -0.25, "HSE06-D3": -0.25, "ωB97M-V": -0.24}], "agreement": {"margin": 0.05, "all methods": {"on_each_member's_sign": {"agree": 3, "disagree": 0}, "on_each_pair's_order": {"agree": 0, "disagree": 0, "too_close_to_tell": 3}}, "rev-vdW-DF2 against r²SCAN+rVV10": {"on_each_member's_sign": {"agree": 3, "disagree": 0}, "on_each_pair's_order": {"agree": 0, "disagree": 0, "too_close_to_tell": 3}, "mean_difference": 0.0767, "mean_absolute_difference_as_percent_of_the_mean_size": 29.5, "mean_absolute_difference_in_changes_between_members_as_percent_of_their_mean_size": null}, "RPBE-D3 against r²SCAN+rVV10": {"on_each_member's_sign": {"agree": 3, "disagree": 0}, "on_each_pair's_order": {"agree": 0, "disagree": 0, "too_close_to_tell": 3}, "mean_difference": 0.05, "mean_absolute_difference_as_percent_of_the_mean_size": 24.4, "mean_absolute_difference_in_changes_between_members_as_percent_of_their_mean_size": null}, "HSE06-D3 against r²SCAN+rVV10": {"on_each_member's_sign": {"agree": 3, "disagree": 0}, "on_each_pair's_order": {"agree": 0, "disagree": 0, "too_close_to_tell": 3}, "mean_difference": -0.01, "mean_absolute_difference_as_percent_of_the_mean_size": 3.8, "mean_absolute_difference_in_changes_between_members_as_percent_of_their_mean_size": null}, "ωB97M-V against r²SCAN+rVV10": {"on_each_member's_sign": {"agree": 3, "disagree": 0}, "on_each_pair's_order": {"agree": 0, "disagree": 0, "too_close_to_tell": 3}, "mean_difference": -0.01, "mean_absolute_difference_as_percent_of_the_mean_size": 3.8, "mean_absolute_difference_in_changes_between_members_as_percent_of_their_mean_size": null}}}]}